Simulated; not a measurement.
{"formula": "ScRu2Si2", "space_group": "Pbcm", "property": "plasma frequency and Fermi velocity", "method": {"name": "r²SCAN", "program": "The DFT code and BoltzTraP2 26.3.1", "known_error": "In our tests on 28 metals, its plasma frequencies missed the measured ones by 13% in the median and were mostly too high, most of all in the magnets Fe and FeSn, at 1.7 and 2.6 times the measured."}, "notes": ["BoltzTraP2 interpolated the bands from 325 irreducible k-points. The sums over the Fermi surface are at 300 K, without spin–orbit coupling. The plasma frequency is Drude's, unscreened. All electrons are taken to have one mean free path λ, which isn't calculated. Correlations that make electrons heavier are left out.", "These are the figures of the magnetic order that is given, and can change much with that order.", "The remaining notes are on the crystal's structure and ground state.", "r²SCAN can give a metal moments that are too large, or that the real one lacks, and can choose the wrong order."], "caution": "Some of these results are doubtful; see the notes after them.", "structure": {"cell": {"a": 7.642, "b": 7.327, "c": 5.22}, "sites": [["Sc", "4d", 0.2447, 0.0958, 0.25], ["Ru", "4c", 0.8854, 0.25, 0], ["Ru", "4d", 0.3834, 0.4886, 0.25], ["Si", "4c", 0.542, 0.25, 0], ["Si", "4d", 0.0816, 0.4484, 0.25]], "relaxed_in": "r²SCAN", "starting_structure": "a guess, made by putting other elements into another crystal's structure, and relaxing or resizing it with learned potentials"}, "values": {"plasma_frequency_eV": 0.69, "rms_fermi_velocity_1e5_m_per_s": 1.79, "resistivity_times_mean_free_path_1e-16_ohm_m2": 225, "lowest_plasma_frequency_eV": 0.59, "highest_plasma_frequency_eV": 0.81, "resistivity_times_mean_free_path_along_best_axis_1e-16_ohm_m2": 208, "resistivity_times_mean_free_path_along_worst_axis_1e-16_ohm_m2": 243}, "ground_state": {"method": "r²SCAN", "program": "dft", "energy_above_hull_meV_per_atom": 14, "magnetic_order": "antiferromagnetic"}, "notes_on_the_results": {"notes": ["The plasma frequency is 0.81 eV along a, 0.66 along b and 0.59 along c, with a root mean square of 0.69. On their own k-mesh, these sums have 0.084 states per eV and atom at the Fermi level.", "The resistivity times λ is 208 × 10⁻¹⁶ Ω m² along a, 226 along b and 243 along c, with a harmonic mean of 225.", "In this method it has few carriers, whose number rests on a slight overlap of the bands, so these figures are only rough.", "The remaining notes are on the crystal's structure and ground state.", "The ground state leaves out spin–orbit coupling, which is strong on Ru, and can change or remove the moments, and with them the order and any gap."]}, "run_times": {"this_property": ["r²SCAN single point with band energies, 5 runs (20 atoms, 300 k-points, spin-polarised): from 61 s (bands at 60 k-points) to 2.9 min (bands at 320 k-points) on 16 vCPUs (AMD EPYC), summing to 10 min.", "BoltzTraP2, band interpolation and Boltzmann transport, 3 runs (20 atoms, 12 bands): from 4 s (60 irreducible k-points) to 4 s (325 irreducible k-points) on 4 vCPUs (AMD EPYC), summing to 12 s.", "Together these used 2.8 vCPU-hours."]}}